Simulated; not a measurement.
{"series": "Reactions with HCl in the gas: protolysis, by its H–Cl, at a precursor's dmap", "what_changes": "the precursor, which may be a fragment of one or the product of its earlier exchanges, and may never have been made", "about": "These values are gathered from the members' own records, and the series may have further members that aren't given here. A pair of members is compared in the methods that have both. The methods disagree on it if two put it in opposite orders, each by more than any stated margin, and it's otherwise too close to tell if one is within that margin. Signs are counted likewise. A percentage is null where the mean size is within the margin. Agreement between methods doesn't show that they're right.", "quantities": [{"quantity": "the reaction's enthalpy at 298 K, in kJ/mol", "methods_and_checks": ["Single points in def2-TZVPD in PySCF, on ωB97X-D3(BJ) structures (or in a few cases ωB97X-V's) that the learned potential OrbMol-v2 proposed, with harmonic thermal terms. Each is one reaction of free molecules in the gas, which was listed by rule, and the pair may react faster in another way. Against measurements on small molecules, ωB97M-V missed three of our five marks. Its reaction enthalpies are off by 7 kJ/mol on average (8%) in 27 cases with no transition metal, which passed, and by 20 (24%) in 14 with one, which missed. Its 16 rates of abstraction are off threefold on average, which passed. Its 12 other rates are off twentyfold, and their changes between like cases by 106%, which missed. The worst are its only two of transition metals: Ti(NMe2)4 with NH3 is ten million times too slow, for no known reason, and Fe(CO)4 with H2, which changes spin, 20,000 times too fast. Its 20 activation energies are off by 7 kJ/mol (42%), which missed. In that order CCSD(T), which lacks that Ti case, is off by 6%, 16%, elevenfold, eightfold and 21%. Four more cases have no calculated rate. Nearly all the rates are of silanes and germanes, and none is of Mo, W, Ru, Rh or Ir, nor of an exchange between centres, a silylation, an addition to an oxo or a transfer of O."], "members": [{"member": "Cu(dmap)2 + HCl → Cu(dmap)Cl + Hdmap (dmap is 1-dimethylamino-2-propoxide, C5H12NO)", "ωB97M-V": -8.6, "PW6B95-D3(BJ)": -13.7, "PBE0-D3(BJ)": -17.5, "r²SCAN-D4": -6.8}, {"member": "Ni(dmap)2 + HCl → Ni(dmap)Cl + Hdmap (dmap is 1-dimethylamino-2-propoxide, C5H12NO) (Ni(dmap)Cl as a triplet)", "note": "Its own record has doubts.", "ωB97M-V": -1.3, "PW6B95-D3(BJ)": -6.1, "PBE0-D3(BJ)": -17.5, "r²SCAN-D4": 8.4}], "agreement": {"margin": 4.0, "all methods": {"on_each_member's_sign": {"agree": 1, "disagree": 1}, "on_each_pair's_order": {"agree": 0, "disagree": 0, "too_close_to_tell": 1}}, "PW6B95-D3(BJ) against ωB97M-V": {"on_each_member's_sign": {"agree": 1, "disagree": 0, "too_close_to_tell": 1}, "on_each_pair's_order": {"agree": 1, "disagree": 0}, "mean_difference": -4.95, "mean_absolute_difference_as_percent_of_the_mean_size": 100.0, "mean_absolute_difference_in_changes_between_members_as_percent_of_their_mean_size": 4.1}, "PBE0-D3(BJ) against ωB97M-V": {"on_each_member's_sign": {"agree": 1, "disagree": 0, "too_close_to_tell": 1}, "on_each_pair's_order": {"agree": 0, "disagree": 0, "too_close_to_tell": 1}, "mean_difference": -12.6, "mean_absolute_difference_as_percent_of_the_mean_size": 253.5, "mean_absolute_difference_in_changes_between_members_as_percent_of_their_mean_size": 100.0}, "r²SCAN-D4 against ωB97M-V": {"on_each_member's_sign": {"agree": 1, "disagree": 0, "too_close_to_tell": 1}, "on_each_pair's_order": {"agree": 1, "disagree": 0}, "mean_difference": 5.75, "mean_absolute_difference_as_percent_of_the_mean_size": 116.2, "mean_absolute_difference_in_changes_between_members_as_percent_of_their_mean_size": 108.2}}}]}